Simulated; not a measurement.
{"series": "Local modes of C on a site of N paired with another defect, in orthorhombic Si₂N₂O", "what_changes": "the partner, with the pair's charge", "about": "These values are gathered from the members' own records, and the series may have further members that aren't given here. A pair of members is compared in the methods that have both. The methods disagree on it if two put it in opposite orders, each by more than any stated margin, and it's otherwise too close to tell if one is within that margin. Signs are counted likewise. A percentage is null where the mean size is within the margin. Agreement between methods doesn't show that they're right.", "quantities": [{"quantity": "the harmonic wavenumber of the highest local vibrational mode of the defect's light atoms and their neighbours, in cm⁻¹", "methods_and_checks": ["Plane-wave PAW DFT in VASP, by finite displacements, in cells of 64 to 224 sites. Each method relaxes the defect itself, on one fixed lattice. A mode counts as local only outside the host's phonon bands, so a defect with none may still vibrate faster than one whose mode lies in a gap between them. Another method's value is for the mode that is highest in r²SCAN, though it may not be that method's own highest. It's r²SCAN's value times their ratio, which may be from a smaller cell or fewer k-points. A small v is a vacancy. For modes of heavier atoms, r²SCAN passed a check against 45 measured lines in semiconductors, with none in an oxide. It found no mode for one. Its harmonic values of the rest were 2.0% off on average and 9% at worst, and its changes between defects in one host were 8% off, with the right sign in 269 of the 270 that were over 3%. HSE06 was about 2% off, and PBEsol and RPBE 3 to 4% too low."], "members": [{"member": "C_N–v_O(0)", "note": "In r²SCAN no such mode was found."}, {"member": "C_N–C_N(+2)", "note": "In r²SCAN it lies 6% above the host's phonon bands, but so near them that the longest longitudinal optical waves, which the cell lacks, may reach it. The light atom with the largest share is C (51%), which is nearest to C at 1.42 Å and Si at 1.75 Å. Its form may be metastable in r²SCAN.", "r²SCAN": 1278.0, "HSE06": 1330.0, "PBEsol": 1284.0, "RPBE": 1261.0}, {"member": "C_N–C_N(0)", "note": "In r²SCAN no such mode was found."}, {"member": "C_N–N_O(+2)", "note": "In r²SCAN it lies 18% above the host's phonon bands. The light atom with the largest share is C (56%), which is nearest to N at 1.33 Å and Si at 1.80 Å.", "r²SCAN": 1424.0, "PBEsol": 1373.0}, {"member": "C_N–O_N(+1)", "note": "In r²SCAN no such mode was found."}, {"member": "Al_Si–C_N(0)", "note": "In r²SCAN it lies in the gap between the host's phonon bands, from 768 to 890 cm⁻¹. The light atom with the largest share is C (66%), which is nearest to Si at 1.82 Å and Si at 1.82 Å.", "r²SCAN": 848.0, "HSE06": 833.0, "PBEsol": 845.0, "RPBE": 845.0}, {"member": "C_N–P_Si(+1)", "note": "In r²SCAN no such mode was found."}], "agreement": {"margin": 10.0, "all methods": {"on_each_member's_sign": {"agree": 3, "disagree": 0}, "on_each_pair's_order": {"agree": 3, "disagree": 0}}, "PBEsol against r²SCAN": {"on_each_member's_sign": {"agree": 3, "disagree": 0}, "on_each_pair's_order": {"agree": 3, "disagree": 0}, "mean_difference": -16.0, "mean_absolute_difference_as_percent_of_the_mean_size": 1.7, "mean_absolute_difference_in_changes_between_members_as_percent_of_their_mean_size": 9.9}, "HSE06 against r²SCAN": {"on_each_member's_sign": {"agree": 2, "disagree": 0}, "on_each_pair's_order": {"agree": 1, "disagree": 0}, "mean_difference": 18.5, "mean_absolute_difference_as_percent_of_the_mean_size": 3.2, "mean_absolute_difference_in_changes_between_members_as_percent_of_their_mean_size": 15.6}, "RPBE against r²SCAN": {"on_each_member's_sign": {"agree": 2, "disagree": 0}, "on_each_pair's_order": {"agree": 1, "disagree": 0}, "mean_difference": -10.0, "mean_absolute_difference_as_percent_of_the_mean_size": 0.9, "mean_absolute_difference_in_changes_between_members_as_percent_of_their_mean_size": 3.3}}}]}